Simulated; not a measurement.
{"material": "Pm-3m ScAl₃(100) on I4/mmm Ba₂ZnN₂(001)", "family": "metals on semiconductors and insulators", "design": {"substrate": "Ba2ZnN2", "film": "ScAl3", "fit": 1}, "method": "One abrupt interface between two stoichiometric slabs in vacuum, at 0 K, with the film strained to the substrate. Indices are on the axes of each space group's standard setting. Each crystal was relaxed beforehand in r²SCAN+rVV10 in VASP. The learned potential PET-MAD ranked its faces and endings, and with D3 chose the arrangement, and but for magnetic metals and some other magnets set the film's thinning and inner displacements and each slab's far face, which DFT holds as they are. r²SCAN+rVV10 in our DFT code (PAW, 480 eV, dipole correction) relaxed up to 6 Å on each side of the interface, and the same atoms of each slab alone, for up to three pairs of endings. The values are those of the pair with the highest work of separation less the cost of its two cuts, which is the potential's less what the bare slabs gain in DFT. Band edges are those of the unstrained bulk crystals in HSE06, plus any spin–orbit shift from r²SCAN in VASP, lined up by the atoms' potentials in each slab's middle, and followed to the interface along any field there.", "check_against_measurements": {"summary": "The barriers were compared with published measurements on 249 pairs, whatever face was measured and with a pair's two barriers related by its measured gap, and were 0.45 eV off for electrons and 0.53 for holes (root mean square), with the largest misses on wide gaps. Their differences between two substrates under one metal beat predicting none, though for electrons only narrowly without the gaps of over 5 eV, but those between two metals on one substrate didn't: they were 0.44 eV off against 0.38, though 70% of those measured at 0.2 eV or more had the right sign. The works were compared with those of 62 pairs, mostly from liquid drops on ceramics or glass and then raised by 28% (the median by which the solid metals' calculated surface energies exceed their liquids' measured surface tensions), and were 0.76 J/m² too high on average, most of all on nitrides, SiC and diamond, and their differences were worse than predicting none (1.04 against 0.54 J/m²). The dipole is unchecked. Where two metals' barriers were calculated to differ by 0.65 eV or more, the measured difference was typically a third of that, so a ranking of metals is the calculation's, and may not hold in real contacts. The 25 electron barriers that were calculated at 0.6 eV or less, with 1.5 eV or more for holes, were 0.5 eV too low on average. About a fifth of the library was added after this comparison: most of its magnets, ordered alloys and semimetals, every crystal of over 24 atoms, and those with Pr, Nd or a noble gas. Eleven electron barriers with those metals, seven of them Cr's, were then 0.77 eV off, or 0.43 without Cr on BN, which was 2.2 eV too low. Three more were stopped unfinished.", "properties": {"electron barrier": {"bar": "missed, with an error in a change of substrate of 0.63 eV, against a bar of 0.40 and 1.31 for predicting no change", "least_change_taken_as_resolved": "0.65 eV"}, "hole barrier": {"bar": "missed, with an error in a change of substrate of 0.80 eV, against a bar of 0.40 and 1.71 for predicting no change", "least_change_taken_as_resolved": "0.8 eV"}}, "failed": {"a barrier's change between two metals on one substrate": "an error of 0.44 eV, against a bar of 0.40 and 0.38 for predicting no change", "work of separation": "an error in a change of 1.04 J/m², against a bar of 0.45 and 0.54 for predicting no change"}}, "known_limit": "Against measurements of liquid metals on crystals with a gap, this method's works of separation did worse than predicting no change. They are those of ideal, clean faces, and can be many times the measured ones, above all on diamond, SiC and nitrides. Our DFT code often warns that a k-mesh, which is shifted off Γ, lacks the crystal's symmetry. For 107 bulk crystals with that warning, the HSE06 gaps were within 0.1 eV of VASP's. Its effect on the slabs is untested.", "warnings": ["Nothing tests how far the two crystals would react in time, or whether this interface could be grown. Other faces, endings or oxygen contents can give very different values."], "caution": "Some of these results are doubtful; see the notes after them.", "substrate": {"formula": "Ba2ZnN2", "space_group": "I4/mmm", "lattice_lengths_A": [4.146, 4.146, 12.914], "face": "(001)", "cells_in_the_ending": 1, "outer_planes_before_relaxing": "BaN, Zn at 2.0 Å", "on_the_relaxed_bare_face": "each element's outermost atom lies at a depth of 0.0 Å for Ba, 0.3 Å for N and 2.1 Å for Zn", "hse06_gap_eV": 1.18, "r2scan_rvv10_gap_without_spin_orbit_coupling_eV": 0.67, "spin_orbit_coupling_included": true, "bare_ionisation_energy_eV": 1.98, "bare_electron_affinity_eV": 0.8}, "film": {"formula": "ScAl3", "space_group": "Pm-3m", "lattice_lengths_A": [4.079, 4.079, 4.079], "face": "(100)", "cells_in_the_ending": 1, "outer_planes_before_relaxing": "ScAl, Al₂ at 2.0 Å", "on_the_relaxed_bare_face": "each element's outermost atom lies at a depth of 0.0 Å for Sc and 0.1 Å for Al", "note": "The lattice lengths are the unstrained crystal's, and the bare levels the strained film's.", "bare_work_function_eV": 3.8}, "fit": "1 cell of ScAl₃(100) on 1 of Ba₂ZnN₂(001), with [001] along [010], in 17.2 Å² and 32 atoms; the film is strained by +1.6% and +1.6% in the plane and −0.8% along its normal", "values": {"electron_barrier_eV": 0.12, "hole_barrier_eV": 1.07, "work_of_separation_J_per_m2": 1.81, "shortest_distance_across_A": 2.07, "interface_dipole_eV": 2.88}, "standard_errors": {"electron_barrier_eV": 0.2, "hole_barrier_eV": 0.2, "interface_dipole_eV": 0.2}, "definitions": {"electron_barrier_eV": "The substrate's conduction edge less the Fermi level.", "hole_barrier_eV": "The Fermi level less the substrate's valence edge.", "work_of_separation_J_per_m2": "The energy to part the interface into two relaxed slabs, with the film still strained.", "shortest_distance_across_A": "The shortest distance between an atom of the substrate and one of the film.", "interface_dipole_eV": "How far joining raises the film's levels against the substrate's, from where a common vacuum level puts them.", "standard_errors": "Rough allowances for tied endings, a field in a slab, charge in r²SCAN's bands or a semimetal's gap on the k-mesh. They aren't statistical, and leave out the method's own error."}, "search": ["the learned potential PET-MAD, with D3's dispersion, relaxed 32 placings of 2 pairs of endings, and has a work of separation of 1.89 J/m² for this one", "Ba₂ZnN₂ ends, before relaxing and in one cell of its face, in BaN, Zn at 2.0 Å", "ScAl₃ ends, before relaxing and in one cell of its face, in ScAl, Al₂ at 2.0 Å"], "other_endings": ["in the same DFT with ScAl₃ ending in Al₂, ScAl at 2.0 Å, which ranks 1.13 J/m² behind: electron barrier 0.97 eV, hole barrier 0.21 eV, dipole +2.69 eV and work of separation 0.72 J/m², with a bare work function of 4.46 eV for ScAl₃ and Al–Ba nearest across (its joined cell's furthest atom, of N, moved 0.73 Å; less sure, for charge in r²SCAN's own bands and states deep in a bare slab's gap)"], "bonding": "shortest distance across 2.07 Å (Sc–N, the film's atom first); contacts within 1.17 times their covalent radii and 0.7 Å of both atoms' shortest: Sc–N 5.8 per nm² at 2.07 Å, Al–Ba 5.8 per nm² at 3.11 Å", "structure": {"cell_A": [[4.146, 0.0, 0.0], [0.0, 4.146, 0.0], [0.0, 0.0, 50.4]], "symbols": "Ba N Zn N Ba Ba N Zn N Ba Ba N Zn N Ba Ba N Zn N Ba Al Al Sc Al Al Al Sc Al Al Al Sc Al", "substrate_atoms": 20, "positions_from_the_learned_potential_A": [[0.01, 4.14, 7.13], [2.08, 2.07, 7.51], [2.08, 2.07, 9.32], [2.07, 2.08, 11.14], [4.14, 4.14, 11.28], [2.07, 2.07, 13.71], [4.15, 4.15, 13.89], [0.0, 0.0, 15.72], [0.0, 0.0, 17.54], [2.07, 2.07, 17.72], [0.0, 0.0, 20.17], [2.07, 2.07, 20.35], [2.07, 2.07, 22.17], [2.07, 2.07, 24.0], [4.15, 4.15, 24.18], [2.08, 2.07, 26.55], [0.01, 0.0, 26.88], [0.0, 0.01, 28.68], [4.14, 0.01, 30.56], [2.07, 2.08, 30.25], [2.07, 0.01, 43.27], [4.14, 2.08, 43.27], [4.14, 0.01, 41.2], [2.07, 2.08, 41.26], [2.07, 0.01, 39.19], [4.14, 2.08, 39.2], [4.14, 0.01, 37.2], [2.07, 2.08, 37.12], [2.07, 0.01, 35.08], [4.14, 2.08, 35.08], [4.14, 0.01, 32.61], [2.07, 2.08, 33.38]], "relaxed_positions_A": [[0.01, 4.14, 7.13], [2.08, 2.07, 7.51], [2.08, 2.07, 9.32], [2.07, 2.08, 11.14], [4.14, 4.14, 11.28], [2.07, 2.07, 13.71], [4.15, 4.15, 13.89], [0.0, 0.0, 15.72], [0.0, 0.0, 17.54], [2.07, 2.07, 17.72], [0.0, 0.0, 20.17], [2.07, 2.07, 20.35], [2.07, 2.07, 22.17], [2.07, 2.07, 24.0], [4.15, 4.15, 24.18], [2.07, 2.07, 26.61], [0.0, 0.0, 26.87], [-0.0, 0.0, 28.67], [4.14, 0.01, 30.53], [2.07, 2.08, 30.25], [2.07, 0.01, 43.27], [4.15, 2.08, 43.27], [4.14, 0.01, 41.2], [2.07, 2.08, 41.26], [2.07, 0.01, 39.19], [4.14, 2.08, 39.19], [4.14, 0.01, 37.16], [2.07, 2.08, 37.13], [2.07, 0.01, 35.08], [4.14, 2.08, 35.08], [4.14, 0.01, 32.6], [2.07, 2.08, 33.36]], "largest_force_eV_per_A": 0.015}, "notes_on_the_results": {"warnings": ["Alone, the slab of Ba₂ZnN₂ has states deep in its gap, as a face that isn't fully reconstructed does. Its bare levels, the dipole and the work may therefore be far from a real surface's, and so may the line-up where the crystals hardly bond.", "The Fermi level has reached r²SCAN's own conduction band, whose carriers hold it back, so the barriers are less sure. The edges are read just behind the relaxed atoms."]}, "run_times": ["structure search with the learned potential PET-MAD and D3 (32 atoms): 92 s on 16 vCPUs (AMD EPYC).", "r²SCAN+rVV10 potentials and edges of a bulk crystal in our DFT code (5 atoms): 5 s on 16 vCPUs (AMD EPYC).", "HSE06 band edges of a bulk crystal in our DFT code (5 atoms): 9 s on 16 vCPUs (Intel Xeon).", "r²SCAN+rVV10 relaxation of a slab in our DFT code, 3 runs (20 to 32 atoms): 154 to 334 s each on 16 vCPUs (Intel Xeon).", "r²SCAN+rVV10 single point of a slab in our DFT code, 3 runs (20 to 32 atoms): 129 to 379 s each on 16 vCPUs (Intel Xeon).", "r²SCAN+rVV10 relaxation of a slab in our DFT code, 2 runs (12 atoms): 27 to 43 s each on 16 vCPUs (Intel Xeon).", "r²SCAN+rVV10 single point of a slab in our DFT code, 2 runs (12 atoms): 10 to 11 s each on 16 vCPUs (Intel Xeon)."]}